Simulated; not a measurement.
{"series": "Diffusion of Si along grain boundaries of Al (fcc)", "what_changes": "the boundary", "about": "These values are gathered from the members' own records, and the series may have further members that aren't given here. A pair of members is compared in the methods that have both. The methods disagree on it if two put it in opposite orders, each by more than any stated margin, and it's otherwise too close to tell if one is within that margin. Signs are counted likewise. A percentage is null where the mean size is within the margin. Agreement between methods doesn't show that they're right.", "quantities": [{"quantity": "activation energy in the easiest direction, in eV", "methods_and_checks": ["r²SCAN forms and saddles in the DFT code, from a learned potential's search, with the other methods as single points on those structures, scaled to their own lattices. They're at 0 K, with one defect in a small periodic cell. Each activation energy counts from the lowest state in its own cell, so a boundary that binds the mover can have a higher one than the crystal and still carry more. H, B, C, N and O were made to travel only as interstitials. This sort missed its lab check, of activation energies in metals. Differences between guests in one metal were off by 0.41 eV, or 148% of their measured size. Differences between metals' self-diffusion were off by 0.50 eV, or 54% of their measured size. Most guests' measurements are of the triple product, which includes segregation, and were compared with the route's top over the guest in the perfect crystal. The median of three of our higher-energy boundaries stood for a polycrystal. Each was taken in its easiest direction, though a real polycrystal needs the harder ones too."], "members": [{"member": "Σ3 (111)[1-10] symmetric tilt boundary", "r²SCAN": 1.3, "PBEsol": 1.19, "RPBE": 1.04}, {"member": "Σ11 (113)[1-10] symmetric tilt boundary", "r²SCAN": 1.0, "PBEsol": 0.96, "RPBE": 0.84}, {"member": "Σ5 (001) twist boundary", "r²SCAN": 0.84, "PBEsol": 0.81, "RPBE": 0.71}, {"member": "Σ3 (112)[1-10] symmetric tilt boundary", "r²SCAN": 0.86, "PBEsol": 0.75, "RPBE": 0.65}, {"member": "Σ9 (114)[1-10] symmetric tilt boundary", "note": "For Si as an interstitial, or on a site beside an interstitial Al atom, at the boundary: in this narrow cell it can travel through its periodic image, by a closed row of displaced atoms or by leaving a part of itself behind, which is no lone defect's route. Such forms, and the hops whose proposed paths do so, were set aside. For Si as an interstitial, or on a site beside an interstitial Al atom, at the boundary: its highest hop along [1-10] moves 4 atoms at once, by 8.6 Å in all, in a cell only 11.3 Å wide, so its barrier may depend on that width.", "r²SCAN": 0.81, "PBEsol": 0.71, "RPBE": 0.59}, {"member": "Σ11 (332)[1-10] symmetric tilt boundary", "r²SCAN": 0.73, "PBEsol": 0.6, "RPBE": 0.54}, {"member": "Σ9 (221)[1-10] symmetric tilt boundary", "r²SCAN": 0.78, "PBEsol": 0.68, "RPBE": 0.62}, {"member": "Σ19 (331)[1-10] symmetric tilt boundary", "r²SCAN": 0.43, "PBEsol": 0.34, "RPBE": 0.31}, {"member": "Σ5 (310)[001] symmetric tilt boundary", "r²SCAN": 0.6, "PBEsol": 0.44, "RPBE": 0.42}, {"member": "Σ7 (321)[-111] symmetric tilt boundary", "r²SCAN": 0.97, "PBEsol": 0.91, "RPBE": 0.81}, {"member": "Σ5 (210)[001] symmetric tilt boundary", "r²SCAN": 0.62, "PBEsol": 0.5, "RPBE": 0.46}, {"member": "Σ13 (510)[001] symmetric tilt boundary", "r²SCAN": 0.41, "PBEsol": 0.32, "RPBE": 0.3}], "agreement": {"margin": 0.05, "all methods": {"on_each_member's_sign": {"agree": 12, "disagree": 0}, "on_each_pair's_order": {"agree": 56, "disagree": 0, "too_close_to_tell": 10}}, "PBEsol against r²SCAN": {"on_each_member's_sign": {"agree": 12, "disagree": 0}, "on_each_pair's_order": {"agree": 58, "disagree": 0, "too_close_to_tell": 8}, "mean_difference": -0.095, "mean_absolute_difference_as_percent_of_the_mean_size": 12.2, "mean_absolute_difference_in_changes_between_members_as_percent_of_their_mean_size": 14.8}, "RPBE against r²SCAN": {"on_each_member's_sign": {"agree": 12, "disagree": 0}, "on_each_pair's_order": {"agree": 56, "disagree": 0, "too_close_to_tell": 10}, "mean_difference": -0.172, "mean_absolute_difference_as_percent_of_the_mean_size": 22.0, "mean_absolute_difference_in_changes_between_members_as_percent_of_their_mean_size": 17.4}}}, {"quantity": "segregation energy of the lowest state, in eV (negative where it's bound)", "methods_and_checks": ["r²SCAN forms and saddles in the DFT code, from a learned potential's search, with the other methods as single points on those structures, scaled to their own lattices. They're at 0 K, with one defect in a small periodic cell. Each activation energy counts from the lowest state in its own cell, so a boundary that binds the mover can have a higher one than the crystal and still carry more. H, B, C, N and O were made to travel only as interstitials. This sort missed its lab check, of activation energies in metals. Differences between guests in one metal were off by 0.41 eV, or 148% of their measured size. Differences between metals' self-diffusion were off by 0.50 eV, or 54% of their measured size. Most guests' measurements are of the triple product, which includes segregation, and were compared with the route's top over the guest in the perfect crystal. The median of three of our higher-energy boundaries stood for a polycrystal. Each was taken in its easiest direction, though a real polycrystal needs the harder ones too."], "members": [{"member": "Σ3 (111)[1-10] symmetric tilt boundary", "r²SCAN": -0.03, "PBEsol": -0.02, "RPBE": -0.02}, {"member": "Σ11 (113)[1-10] symmetric tilt boundary", "r²SCAN": -0.16, "PBEsol": -0.11, "RPBE": -0.11}, {"member": "Σ5 (001) twist boundary", "r²SCAN": -0.27, "PBEsol": -0.2, "RPBE": -0.2}, {"member": "Σ3 (112)[1-10] symmetric tilt boundary", "r²SCAN": -0.21, "PBEsol": -0.16, "RPBE": -0.16}, {"member": "Σ9 (114)[1-10] symmetric tilt boundary", "note": "For Si as an interstitial, or on a site beside an interstitial Al atom, at the boundary: in this narrow cell it can travel through its periodic image, by a closed row of displaced atoms or by leaving a part of itself behind, which is no lone defect's route. Such forms, and the hops whose proposed paths do so, were set aside. For Si as an interstitial, or on a site beside an interstitial Al atom, at the boundary: its highest hop along [1-10] moves 4 atoms at once, by 8.6 Å in all, in a cell only 11.3 Å wide, so its barrier may depend on that width.", "r²SCAN": -0.2, "PBEsol": -0.13, "RPBE": -0.13}, {"member": "Σ11 (332)[1-10] symmetric tilt boundary", "r²SCAN": -0.31, "PBEsol": -0.25, "RPBE": -0.24}, {"member": "Σ9 (221)[1-10] symmetric tilt boundary", "r²SCAN": -0.25, "PBEsol": -0.2, "RPBE": -0.2}, {"member": "Σ19 (331)[1-10] symmetric tilt boundary", "r²SCAN": -0.34, "PBEsol": -0.25, "RPBE": -0.25}, {"member": "Σ5 (310)[001] symmetric tilt boundary", "r²SCAN": -0.29, "PBEsol": -0.2, "RPBE": -0.21}, {"member": "Σ7 (321)[-111] symmetric tilt boundary", "r²SCAN": -0.37, "PBEsol": -0.28, "RPBE": -0.28}, {"member": "Σ5 (210)[001] symmetric tilt boundary", "r²SCAN": -0.34, "PBEsol": -0.3, "RPBE": -0.29}, {"member": "Σ13 (510)[001] symmetric tilt boundary", "r²SCAN": -0.45, "PBEsol": -0.38, "RPBE": -0.36}], "agreement": {"margin": 0.05, "all methods": {"on_each_member's_sign": {"agree": 11, "disagree": 0, "too_close_to_tell": 1}, "on_each_pair's_order": {"agree": 43, "disagree": 0, "too_close_to_tell": 23}}, "PBEsol against r²SCAN": {"on_each_member's_sign": {"agree": 11, "disagree": 0, "too_close_to_tell": 1}, "on_each_pair's_order": {"agree": 43, "disagree": 0, "too_close_to_tell": 23}, "mean_difference": 0.0617, "mean_absolute_difference_as_percent_of_the_mean_size": 23.0, "mean_absolute_difference_in_changes_between_members_as_percent_of_their_mean_size": 21.3}, "RPBE against r²SCAN": {"on_each_member's_sign": {"agree": 11, "disagree": 0, "too_close_to_tell": 1}, "on_each_pair's_order": {"agree": 43, "disagree": 0, "too_close_to_tell": 23}, "mean_difference": 0.0642, "mean_absolute_difference_as_percent_of_the_mean_size": 23.9, "mean_absolute_difference_in_changes_between_members_as_percent_of_their_mean_size": 20.7}}}, {"quantity": "activation energy in the easiest direction less the perfect crystal's, in eV", "methods_and_checks": ["r²SCAN forms and saddles in the DFT code, from a learned potential's search, with the other methods as single points on those structures, scaled to their own lattices. They're at 0 K, with one defect in a small periodic cell. Each activation energy counts from the lowest state in its own cell, so a boundary that binds the mover can have a higher one than the crystal and still carry more. H, B, C, N and O were made to travel only as interstitials. This sort missed its lab check, of activation energies in metals. Differences between guests in one metal were off by 0.41 eV, or 148% of their measured size. Differences between metals' self-diffusion were off by 0.50 eV, or 54% of their measured size. Most guests' measurements are of the triple product, which includes segregation, and were compared with the route's top over the guest in the perfect crystal. The median of three of our higher-energy boundaries stood for a polycrystal. Each was taken in its easiest direction, though a real polycrystal needs the harder ones too."], "members": [{"member": "Σ3 (111)[1-10] symmetric tilt boundary", "r²SCAN": -0.05, "PBEsol": -0.09, "RPBE": -0.07}, {"member": "Σ11 (113)[1-10] symmetric tilt boundary", "r²SCAN": -0.35, "PBEsol": -0.32, "RPBE": -0.27}, {"member": "Σ5 (001) twist boundary", "r²SCAN": -0.51, "PBEsol": -0.47, "RPBE": -0.4}, {"member": "Σ3 (112)[1-10] symmetric tilt boundary", "r²SCAN": -0.49, "PBEsol": -0.53, "RPBE": -0.46}, {"member": "Σ9 (114)[1-10] symmetric tilt boundary", "note": "For Si as an interstitial, or on a site beside an interstitial Al atom, at the boundary: in this narrow cell it can travel through its periodic image, by a closed row of displaced atoms or by leaving a part of itself behind, which is no lone defect's route. Such forms, and the hops whose proposed paths do so, were set aside. For Si as an interstitial, or on a site beside an interstitial Al atom, at the boundary: its highest hop along [1-10] moves 4 atoms at once, by 8.6 Å in all, in a cell only 11.3 Å wide, so its barrier may depend on that width.", "r²SCAN": -0.54, "PBEsol": -0.57, "RPBE": -0.52}, {"member": "Σ11 (332)[1-10] symmetric tilt boundary", "r²SCAN": -0.62, "PBEsol": -0.67, "RPBE": -0.57}, {"member": "Σ9 (221)[1-10] symmetric tilt boundary", "r²SCAN": -0.56, "PBEsol": -0.6, "RPBE": -0.5}, {"member": "Σ19 (331)[1-10] symmetric tilt boundary", "r²SCAN": -0.92, "PBEsol": -0.94, "RPBE": -0.8}, {"member": "Σ5 (310)[001] symmetric tilt boundary", "r²SCAN": -0.75, "PBEsol": -0.84, "RPBE": -0.7}, {"member": "Σ7 (321)[-111] symmetric tilt boundary", "r²SCAN": -0.38, "PBEsol": -0.36, "RPBE": -0.31}, {"member": "Σ5 (210)[001] symmetric tilt boundary", "r²SCAN": -0.73, "PBEsol": -0.78, "RPBE": -0.66}, {"member": "Σ13 (510)[001] symmetric tilt boundary", "r²SCAN": -0.94, "PBEsol": -0.96, "RPBE": -0.81}], "agreement": {"margin": 0.05, "all methods": {"on_each_member's_sign": {"agree": 11, "disagree": 0, "too_close_to_tell": 1}, "on_each_pair's_order": {"agree": 56, "disagree": 0, "too_close_to_tell": 10}}, "PBEsol against r²SCAN": {"on_each_member's_sign": {"agree": 11, "disagree": 0, "too_close_to_tell": 1}, "on_each_pair's_order": {"agree": 58, "disagree": 0, "too_close_to_tell": 8}, "mean_difference": -0.0242, "mean_absolute_difference_as_percent_of_the_mean_size": 6.9, "mean_absolute_difference_in_changes_between_members_as_percent_of_their_mean_size": 14.7}, "RPBE against r²SCAN": {"on_each_member's_sign": {"agree": 11, "disagree": 0, "too_close_to_tell": 1}, "on_each_pair's_order": {"agree": 56, "disagree": 0, "too_close_to_tell": 10}, "mean_difference": 0.0642, "mean_absolute_difference_as_percent_of_the_mean_size": 11.8, "mean_absolute_difference_in_changes_between_members_as_percent_of_their_mean_size": 17.5}}}, {"quantity": "activation energy of that mover's dilute flux in the easiest direction less the perfect crystal's, in eV (with the segregation energy counted)", "methods_and_checks": ["r²SCAN forms and saddles in the DFT code, from a learned potential's search, with the other methods as single points on those structures, scaled to their own lattices. They're at 0 K, with one defect in a small periodic cell. Each activation energy counts from the lowest state in its own cell, so a boundary that binds the mover can have a higher one than the crystal and still carry more. H, B, C, N and O were made to travel only as interstitials. This sort missed its lab check, of activation energies in metals. Differences between guests in one metal were off by 0.41 eV, or 148% of their measured size. Differences between metals' self-diffusion were off by 0.50 eV, or 54% of their measured size. Most guests' measurements are of the triple product, which includes segregation, and were compared with the route's top over the guest in the perfect crystal. The median of three of our higher-energy boundaries stood for a polycrystal. Each was taken in its easiest direction, though a real polycrystal needs the harder ones too."], "members": [{"member": "Σ3 (111)[1-10] symmetric tilt boundary", "r²SCAN": -0.08, "PBEsol": -0.11, "RPBE": -0.09}, {"member": "Σ11 (113)[1-10] symmetric tilt boundary", "r²SCAN": -0.51, "PBEsol": -0.43, "RPBE": -0.38}, {"member": "Σ5 (001) twist boundary", "r²SCAN": -0.78, "PBEsol": -0.66, "RPBE": -0.6}, {"member": "Σ3 (112)[1-10] symmetric tilt boundary", "r²SCAN": -0.7, "PBEsol": -0.69, "RPBE": -0.61}, {"member": "Σ9 (114)[1-10] symmetric tilt boundary", "note": "For Si as an interstitial, or on a site beside an interstitial Al atom, at the boundary: in this narrow cell it can travel through its periodic image, by a closed row of displaced atoms or by leaving a part of itself behind, which is no lone defect's route. Such forms, and the hops whose proposed paths do so, were set aside. For Si as an interstitial, or on a site beside an interstitial Al atom, at the boundary: its highest hop along [1-10] moves 4 atoms at once, by 8.6 Å in all, in a cell only 11.3 Å wide, so its barrier may depend on that width.", "r²SCAN": -0.74, "PBEsol": -0.7, "RPBE": -0.65}, {"member": "Σ11 (332)[1-10] symmetric tilt boundary", "r²SCAN": -0.92, "PBEsol": -0.92, "RPBE": -0.81}, {"member": "Σ9 (221)[1-10] symmetric tilt boundary", "r²SCAN": -0.82, "PBEsol": -0.8, "RPBE": -0.69}, {"member": "Σ19 (331)[1-10] symmetric tilt boundary", "r²SCAN": -1.26, "PBEsol": -1.18, "RPBE": -1.05}, {"member": "Σ5 (310)[001] symmetric tilt boundary", "r²SCAN": -1.03, "PBEsol": -1.04, "RPBE": -0.9}, {"member": "Σ7 (321)[-111] symmetric tilt boundary", "r²SCAN": -0.75, "PBEsol": -0.65, "RPBE": -0.59}, {"member": "Σ5 (210)[001] symmetric tilt boundary", "r²SCAN": -1.07, "PBEsol": -1.08, "RPBE": -0.94}, {"member": "Σ13 (510)[001] symmetric tilt boundary", "r²SCAN": -1.38, "PBEsol": -1.34, "RPBE": -1.17}], "agreement": {"margin": 0.05, "all methods": {"on_each_member's_sign": {"agree": 12, "disagree": 0}, "on_each_pair's_order": {"agree": 57, "disagree": 0, "too_close_to_tell": 9}}, "PBEsol against r²SCAN": {"on_each_member's_sign": {"agree": 12, "disagree": 0}, "on_each_pair's_order": {"agree": 58, "disagree": 0, "too_close_to_tell": 8}, "mean_difference": 0.0367, "mean_absolute_difference_as_percent_of_the_mean_size": 5.4, "mean_absolute_difference_in_changes_between_members_as_percent_of_their_mean_size": 14.7}, "RPBE against r²SCAN": {"on_each_member's_sign": {"agree": 12, "disagree": 0}, "on_each_pair's_order": {"agree": 57, "disagree": 0, "too_close_to_tell": 9}, "mean_difference": 0.13, "mean_absolute_difference_as_percent_of_the_mean_size": 15.7, "mean_absolute_difference_in_changes_between_members_as_percent_of_their_mean_size": 17.1}}}]}